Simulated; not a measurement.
{"formula": "AgCr4SnSe8", "space_group": "F-43m", "property": "plasma frequency and Fermi velocity", "method": {"name": "r²SCAN", "program": "The DFT code and BoltzTraP2 26.3.1", "known_error": "In our tests on 28 metals, its plasma frequencies missed the measured ones by 13% in the median and were mostly too high, most of all in the magnets Fe and FeSn, at 1.7 and 2.6 times the measured."}, "notes": ["BoltzTraP2 interpolated the bands from 35 irreducible k-points. The sums over the Fermi surface are at 300 K, without spin–orbit coupling. The plasma frequency is Drude's, unscreened. All electrons are taken to have one mean free path λ, which isn't calculated. Correlations that make electrons heavier are left out.", "These are the figures of the magnetic order that is given, and can change much with that order.", "The remaining notes are on the crystal's structure and ground state.", "Without a U, r²SCAN can turn an insulating sulfide or selenide with moments into a metal, as r²SCAN did GaV₄S₈ in our tests, though most such metals had no gap in HSE06 either.", "r²SCAN can give a metal moments that are too large, or that the real one lacks, and can choose the wrong order."], "values": {"plasma_frequency_eV": 1.67, "rms_fermi_velocity_1e5_m_per_s": 2.95, "resistivity_times_mean_free_path_1e-16_ohm_m2": 61.4, "spin_polarisation_of_current_percent": -40}, "structure": {"cell": {"a": 10.845}, "sites": [["Ag", "4a", 0, 0, 0], ["Cr", "16e", 0.6296, 0.6296, 0.6296], ["Sn", "4c", 0.25, 0.25, 0.25], ["Se", "16e", 0.3917, 0.3917, 0.3917], ["Se", "16e", 0.8612, 0.8612, 0.8612]], "relaxed_in": "r²SCAN", "starting_structure": "a guess, made by putting other elements into another crystal's structure, and relaxing or resizing it with learned potentials"}, "ground_state": {"method": "r²SCAN", "program": "dft", "energy_above_hull_meV_per_atom": 5, "magnetic_order": "ferromagnetic"}, "notes_on_the_results": {"notes": ["The mean plasma frequency is 0.91 eV for the majority spin and 1.40 eV for the minority spin, which add in squares. In these sums the two spins have 0.22 and 0.06 states per eV and atom, with root-mean-square velocities of 1.82 and 5.27 × 10⁵ m/s. With one relaxation time, the current's spin polarisation is 40%, in favour of the minority spin."]}, "run_times": {"this_property": ["r²SCAN single point with band energies, 3 runs (14 atoms, 8×8×8 k-mesh, spin-polarised): from 27 s (bands at 16 k-points) to 1.8 min (bands at 320 k-points) on 16 vCPUs (AMD EPYC), summing to 2.8 min.", "BoltzTraP2, band interpolation and Boltzmann transport, 2 runs (14 atoms, 5 bands): 5 s (16 irreducible k-points) and 5 s (35 irreducible k-points) on 4 vCPUs (AMD EPYC).", "Together these used 45 vCPU-minutes."]}}